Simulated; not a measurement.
{"reaction": "Rh(C2H4)Cp + HI → RhH(C2H4)CpI", "what": "Oxidative addition in the gas: the metal inserts into the I–H bond of HI.", "abbreviations": {"Cp": "cyclopentadienyl, C5H5"}, "about": "One reaction of two uncharged molecules in the gas. The first is a precursor for atomic layer or chemical vapour deposition, a fragment of one or the product of its earlier exchanges, and the other a co-reactant, etchant, by-product or radical that it may meet. Such reactions run where doses overlap, and are only analogues of those on a surface. The reaction was listed by rule, so the same pair may react faster in another way, and its molecules may never have been made. Each is taken as a monomer, though some, such as BH3 and many of Al's, dimerise. Formulas show which atoms are joined, and no multiple bonds.", "method": {"program": "PySCF 2.15.1, in Gaussian basis sets with density fitting. Elements beyond Kr have scalar-relativistic core potentials, and lighter ones no relativity.", "search": "The learned potential OrbMol-v2 searched each molecule's shapes, conformers and spins. It sought the path from random guesses with the bonds half made, and by drawing the free molecules together, and followed each saddle down on both sides. Isomers of one complex are taken to interconvert freely.", "structures": "The lowest few forms of each molecule and the lowest path's saddles were relaxed in ωB97X-D3(BJ), in def2-TZVP with def2-SVP on C and H. So were that path's intermediates, and the reactants' complex and the deepest one where the potential binds them by over 34 kJ/mol, in one whole spin. That functional also gave the harmonic vibrations (by finite differences), the dipoles, the Mayer bond orders and the Hirshfeld charges, whose free atoms are spherical, spin-restricted Hartree–Fock ones.", "energies": "Single points on those structures in def2-TZVPD, with no counterpoise correction. ωB97M-V is the main method, and each molecule has the spin that is lowest in it. Open shells are unrestricted, and so is a singlet saddle, pair's complex or molecule with a partly filled d shell, where ωB97X-D3(BJ) finds that lower. Those states were tested for stability only in that functional, from which the others start. The d⁰ molecules of Cr, Ru and Os were tested too, unless a doubt says otherwise, but are taken as open shells only where all four functionals prefer that by 8 kJ/mol or more, since exact exchange favours it. Other singlet molecules are restricted and untested. r²SCAN has no exact exchange, and usually puts barriers too low. Spin–orbit coupling is left out, but for the levels of free O, OH and halogen atoms, which are from separate first-order PBE0 runs in our DFT code.", "CCSD(T)": "On restricted Hartree–Fock orbitals with a frozen core, in def2-TZVPP, plus MP2's change on going to def2-QZVPP. It isn't extrapolated to a complete basis. Transition metals' outer s and p shells, and the d shells of Ga to Br and In to I, are correlated in these valence bases with no counterpoise correction, which overbinds their saddles and complexes (by up to 26 kJ/mol, or 39%, in a few tests in MP2).", "thermal_terms": "Ideal gases at 1 bar, of rigid rotors with unscaled harmonic vibrations, each in one conformer. The entropy of modes under about 100 cm⁻¹ is damped by Grimme's formula. All the methods share these terms.", "rates": "Transition-state theory from the free reactants over each saddle, with Eckart's tunnelling. That is in series with their meeting, as hard spheres 5 Å across, and with the products' parting, by detailed balance with such a meeting (or for a single product, with its falling apart at kT/h). They're forward rates, in the limit of high pressure, with any complex in a steady state. An error of 10 kJ/mol changes one eightfold at 300 °C. The shared entropies' error can be tenfold too, and isn't in the spread."}, "known_errors": ["Against measurements on small molecules, ωB97M-V missed three of our five marks. Its reaction enthalpies are off by 7 kJ/mol on average (8%) in 27 cases with no transition metal, which passed, and by 20 (24%) in 14 with one, which missed. Its 16 rates of abstraction are off threefold on average, which passed. Its 12 other rates are off twentyfold, and their changes between like cases by 106%, which missed. The worst are its only two of transition metals: Ti(NMe2)4 with NH3 is ten million times too slow, for no known reason, and Fe(CO)4 with H2, which changes spin, 20,000 times too fast. Its 20 activation energies are off by 7 kJ/mol (42%), which missed. In that order CCSD(T), which lacks that Ti case, is off by 6%, 16%, elevenfold, eightfold and 21%. Four more cases have no calculated rate. Nearly all the rates are of silanes and germanes, and none is of Mo, W, Ru, Rh or Ir, nor of an exchange between centres, a silylation, an addition to an oxo or a transfer of O.", "In 47 random cases with a rate, most of them small, a separate search from other random starts gave one over ten times higher in 1 (2%), by 300,000 times, and over ten times lower in 2.", "DFT refines only the potential's lowest saddle for a stage, unless that fails. "], "molecules": {"Rh(C2H4)Cp": {"spin": "singlet", "other_spins_over_it_kJ_mol": {"triplet": {"ωB97M-V": 27.5, "PW6B95-D3(BJ)": 28.3, "PBE0-D3(BJ)": 26.4, "r²SCAN-D4": 26.0}}, "charges_e": ["Rh +0.31"], "dipole_D": 0.88, "symmetry_number": 1}, "HI": {"spin": "singlet", "reacting_bonds": ["I–H 1.61 Å, order 0.99"], "charges_e": ["I -0.06"], "dipole_D": 0.51, "symmetry_number": 1}, "RhH(C2H4)CpI": {"spin": "singlet", "reacting_bonds": ["Rh–I 2.60 Å, order 0.88", "Rh–H 1.53 Å, order 0.81"], "charges_e": ["Rh +0.33"], "dipole_D": 5.56, "symmetry_number": 1}}, "the_parted_bond_in_the_product": "I–H 2.73 Å, order 0.03", "reaction_enthalpy_at_298_K_kJ_mol": {"ωB97M-V": -172.6, "PW6B95-D3(BJ)": -171.0, "PBE0-D3(BJ)": -180.7, "r²SCAN-D4": -192.7, "CCSD(T)": -188.6, "range": "21.7 kJ/mol, 12% of their mean size", "signs": "agree"}, "of_which_zero_point_kJ_mol": 15.4, "reaction_entropy_at_298_K_J_mol_K": -147.9, "ωB97M-V_reaction_free_energy_at_1_bar_kJ_mol": {"100 °C": -117.1, "200 °C": -101.8, "300 °C": -86.6, "400 °C": -71.3}, "paths": [{"whole_spin": "singlet", "tries": 88, "path": "The lowest found. A lower one may exist.", "stages": [{"no_barrier": "On the potential the free reactants can fall together into the product with no barrier. ωB97X-D3(BJ) single points at 23 places on that approach, from +9 to -200 kJ/mol over those molecules in their lowest spins, show none over 4 kJ/mol, though one between two of them wouldn't show, and that functional and basis tend to bind more than ωB97M-V does."}], "lowest_complexes_found": [{"what": "the reactants' complex", "enthalpy_over_the_free_reactants_at_298_K_kJ_mol": {"ωB97M-V": -70.9, "PW6B95-D3(BJ)": -71.0, "PBE0-D3(BJ)": -77.5, "r²SCAN-D4": -78.7, "range": "7.8 kJ/mol, 10% of their mean size", "signs": "agree"}, "entropy_at_298_K_J_mol_K": -137.4, "parting": ["I–H 1.62 Å, order 0.94"], "forming": ["Rh–I 2.58 Å, order 0.58", "Rh–H 3.39 Å, order 0.00"], "charge_on_the_first_reactants_atoms_e": -0.16}]}], "rates": {"no_saddle": "The methods enter only by the reaction's free energy, so their agreement says nothing of the rate's error.", "°C": [100, 200, 300, 400], "log10_rate_constant_cm3_per_molecule_and_s": {"hard spheres": [-9.6, -9.5, -9.5, -9.5]}, "ωB97M-V_log10_chance_per_collision": [0.0, 0.0, 0.0, 0.0], "ωB97M-V_limited_at_300_°C_by": "the reactants' meeting, so this is only a ceiling, and the need to line up can make the real rate far lower"}, "doubts": ["A single product has to lose its energy in collisions, so at a reactor's low pressure the rate can be far lower, or the product may fall apart in another way."], "run_times": ["search over shapes, conformers and spins, with the learned potential OrbMol-v2, 3 runs (2 to 19 atoms): 7 to 101 s each on 4 vCPUs (Intel Xeon).", "ωB97X-D3(BJ) relaxations and vibrations, and single points in four functionals, in PySCF, 2 runs (17 to 19 atoms): 2,237 to 3,165 s each on 8 vCPUs (AMD EPYC).", "ωB97X-D3(BJ) relaxations and vibrations, and single points in four functionals, in PySCF (2 atoms): 11 s on 4 vCPUs (AMD EPYC).", "search for a reaction's path, with the learned potential OrbMol-v2 (19 atoms): 380 s on 16 vCPUs (AMD EPYC).", "ωB97X-D3(BJ) single points along a path, in PySCF (19 atoms): 1,018 s on 8 vCPUs (AMD EPYC).", "ωB97X-D3(BJ) relaxation of a complex, its vibrations, and single points in four functionals, in PySCF (19 atoms): 2,650 s on 8 vCPUs (AMD EPYC).", "CCSD(T) in a triple-zeta basis, and MP2 in that and a quadruple-zeta one, in PySCF, 2 runs (17 to 19 atoms): 5,157 to 9,134 s each on 32 vCPUs (AMD EPYC).", "CCSD(T) in a triple-zeta basis, and MP2 in that and a quadruple-zeta one, in PySCF (2 atoms): 5 s on 4 vCPUs (AMD EPYC)."]}